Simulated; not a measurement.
{"series": "Adsorption of SiH2(NHtBu)2 on monoclinic ZrO₂(-111)", "what_changes": "how the surface is ended", "about": "These values are gathered from the members' own records, and the series may have further members that aren't given here. A pair of members is compared in the methods that have both. The methods disagree on it if two put it in opposite orders, each by more than any stated margin, and it's otherwise too close to tell if one is within that margin. Signs are counted likewise. A percentage is null where the mean size is within the margin. Agreement between methods doesn't show that they're right.", "quantities": [{"quantity": "adsorption energy, in eV", "methods_and_checks": ["Plane-wave PAW DFT, with one adsorbate in a periodic slab's cell. A learned potential proposed the poses, r²SCAN+rVV10 relaxed the best, and the other functionals took its lowest structure, which they relaxed again on metals and left as it was elsewhere, so another form may be lower in them. Each value is for the lowest structure found in which the adsorbate stays whole, counted from the clean slab and the free adsorbate, and is negative for binding. A member that reacted in every start, or in effect in its lowest structure, is missing. Reactions weren't searched for and no barrier was calculated, so a member with no remark on a lower product may be only metastable too. Members can also differ in their cell, as each one's coverage shows, and unlike surfaces in their slab's thickness and in how fully they're ended."], "members": [{"member": "bare monoclinic ZrO₂(-111)", "note": "0.8 per nm²; Si bonded to the surface's O at 1.73 Å, hydrogen-bonded; its class is unchecked against measurements", "r²SCAN+rVV10": -2.35, "rev-vdW-DF2": -1.94, "RPBE-D3": -1.95, "HSE06-D3": -2.76, "ωB97M-V": -2.51}, {"member": "fluorinated monoclinic ZrO₂(-111), with 18.0 F per nm²", "note": "0.8 per nm²; H bonded to the surface's Zr at 2.12 Å, with 1 Zr–F bond of the slab opened; counted from a metastable form of the clean slab; its class is unchecked against measurements", "r²SCAN+rVV10": -1.1, "rev-vdW-DF2": -0.92, "RPBE-D3": -0.94, "HSE06-D3": -1.32, "ωB97M-V": -1.13}, {"member": "hydroxylated monoclinic ZrO₂(-111), with 4.5 bridging OH per nm²", "note": "0.8 per nm²; Si bonded to the surface's O at 1.71 Å, hydrogen-bonded, with 1 Zr–O bond of the slab opened; its class is unchecked against measurements", "r²SCAN+rVV10": -1.86, "rev-vdW-DF2": -1.46, "RPBE-D3": -1.51, "HSE06-D3": -2.32, "ωB97M-V": -1.99}], "agreement": {"margin": 0.05, "all methods": {"on_each_member's_sign": {"agree": 3, "disagree": 0}, "on_each_pair's_order": {"agree": 3, "disagree": 0}}, "rev-vdW-DF2 against r²SCAN+rVV10": {"on_each_member's_sign": {"agree": 3, "disagree": 0}, "on_each_pair's_order": {"agree": 3, "disagree": 0}, "mean_difference": 0.33, "mean_absolute_difference_as_percent_of_the_mean_size": 18.6, "mean_absolute_difference_in_changes_between_members_as_percent_of_their_mean_size": 18.4}, "RPBE-D3 against r²SCAN+rVV10": {"on_each_member's_sign": {"agree": 3, "disagree": 0}, "on_each_pair's_order": {"agree": 3, "disagree": 0}, "mean_difference": 0.303, "mean_absolute_difference_as_percent_of_the_mean_size": 17.1, "mean_absolute_difference_in_changes_between_members_as_percent_of_their_mean_size": 19.2}, "HSE06-D3 against r²SCAN+rVV10": {"on_each_member's_sign": {"agree": 3, "disagree": 0}, "on_each_pair's_order": {"agree": 3, "disagree": 0}, "mean_difference": -0.363, "mean_absolute_difference_as_percent_of_the_mean_size": 20.5, "mean_absolute_difference_in_changes_between_members_as_percent_of_their_mean_size": 19.2}, "ωB97M-V against r²SCAN+rVV10": {"on_each_member's_sign": {"agree": 3, "disagree": 0}, "on_each_pair's_order": {"agree": 3, "disagree": 0}, "mean_difference": -0.107, "mean_absolute_difference_as_percent_of_the_mean_size": 6.0, "mean_absolute_difference_in_changes_between_members_as_percent_of_their_mean_size": 10.4}}}]}